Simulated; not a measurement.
{"series": "Interstitials at the prismatic ⟨a⟩ edge dislocation in Co", "what_changes": "the defect", "about": "These values are gathered from the members' own records, and the series may have further members that aren't given here. A pair of members is compared in the methods that have both. The methods disagree on it if two put it in opposite orders, each by more than any stated margin, and it's otherwise too close to tell if one is within that margin. Signs are counted likewise. A percentage is null where the mean size is within the margin. Agreement between methods doesn't show that they're right.", "quantities": [{"quantity": "the binding energy at the best place found, in eV (positive for attraction)", "methods_and_checks": ["Plane-wave PAW DFT, on periodic arrays of dislocations 1 to 4 nm apart. PBEsol relaxed the structures, or RPBE those of Fe, Co and Ni, and the other methods are single points. This kind of calculation narrowly missed its check against measurements. r²SCAN gave 9 of 13 bindings within a factor of 1.5 (median error 18%), while H in Al, N in Fe, O in Ta and Ag in Al were 36 to 70% too weak. Differences between like cases had 13 of 16 signs right, but a median error of 53%, where 50% was allowed. That covers only the hosts Al, Fe, Ni, Cu, Ag, Ta and W."], "members": [{"member": "H", "note": "Its record lists doubts.", "RPBE": 0.11, "r²SCAN": 0.1}, {"member": "He", "note": "Its record lists doubts."}, {"member": "B", "note": "Its record lists doubts."}, {"member": "C", "note": "Its record lists doubts."}, {"member": "N", "note": "Its record lists doubts."}, {"member": "O", "note": "Its record lists doubts."}, {"member": "F", "note": "Its record lists doubts."}, {"member": "S", "note": "Its record lists doubts."}, {"member": "Co", "note": "Its record lists doubts."}]}]}